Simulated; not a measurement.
{"formula": "La2Cr2Si2N", "space_group": "C2/m", "property": "orbital make-up of the electronic states", "method": {"name": "r²SCAN, with Löwdin's projections of the states", "program": "our DFT code", "known_error": "In our tests on 61 crystals, our DFT code and VASP agreed within 0.05 eV on a centre and 1 point on a share nine times in ten, but another choice of orbitals often changes a share by 10 to 60% of itself, and typically moves a centre by 0.1 eV, or by 0.3 for an early metal's d and 0.7 for a metal's p."}, "notes": ["Our DFT code projects the states on free atoms' orbitals, made orthogonal by Löwdin's method, and our own script averages over energy, so counts and shares are approximate.", "A shell's centre is the mean energy of the middle 80% of its filled states, over all its element's atoms, and its marks are the means around their 10% and 90% points. Its count includes its share of the bonds, so a formally empty shell has one too.", "What a shell has below the lowest energy that is counted, as in the 2s bands of N, O and F, is left out, so its count can be short.", "Energies are from the Fermi level, and states are counted down to −12 eV. A shell may have gaps between its marks, so its centre is a mean and needn't be a level. Weight in a distant band can pull a mark far out, and the centre too.", "Densities of states are of both spins, and are converged to about 5%, except beside narrow peaks and in dips. Those at the Fermi level are averaged over about 0.1 eV, so beside a steep edge they take in its tail.", "The rest of the states lies in shells that aren't named, such as most elements' outer s, or in no orbital, as between the atoms. Most metals' empty p shells aren't projected on, so their neighbours' counts and shares take in part of that weight.", "The d shell of La is wide enough to take in part of the neighbours' states, so its weight in the filled states and at the Fermi level can be too high.", "The f shell of La is empty in the free atom, so its count is mixed in from other states, and its weight in the filled states and at the Fermi level depends much on the projection.", "The remaining notes are on the crystal's structure and ground state.", "r²SCAN can give a metal moments that are too large, or that the real one lacks, and can choose the wrong order."], "caution": "The crystal's structure or ground state is in some doubt; see the notes after the results.", "values": {"filled_shells": {"La 5d": {"electrons_per_atom": 2.0, "centre_eV": -2.38, "lower_mark_eV": -6.4, "upper_mark_eV": -0.5}, "La 4f": {"electrons_per_atom": 0.2, "centre_eV": -1.87, "lower_mark_eV": -4.7, "upper_mark_eV": -0.3}, "Cr 3d": {"electrons_per_atom": 4.9, "centre_eV": -1.99, "lower_mark_eV": -4.1, "upper_mark_eV": -0.6}, "Si 3p": {"electrons_per_atom": 3.0, "centre_eV": -2.5, "lower_mark_eV": -4.9, "upper_mark_eV": -0.8}, "N 2p": {"electrons_per_atom": 4.0, "centre_eV": -3.72, "lower_mark_eV": -4.8, "upper_mark_eV": -1.6}}, "states_at_the_fermi_level_per_eV_per_atom": 0.2, "mean_states_per_eV_per_atom_in_ranges_from_the_fermi_level": {"−1.5 to 0 eV": 0.74, "−0.3 to 0 eV": 0.41, "0 to 0.3 eV": 0.25, "0 to 1.5 eV": 0.52}, "shares_at_the_fermi_level_percent": {"Cr 3d": 44, "La 5d": 21, "Si 3p": 19, "La 4f": 4, "N 2p": 4, "the rest": 7}, "states_at_the_fermi_level_per_eV_per_atom_of_its_element": {"La 5d": 0.15, "La 4f": 0.031, "Cr 3d": 0.32, "Si 3p": 0.13, "N 2p": 0.059}}, "structure": {"cell": {"a": 11.324, "b": 3.976, "c": 7.393, "beta": 128.48}, "sites": [["La", "4i", 0.4319, 0, 0.7133], ["Cr", "4i", 0.2021, 0, 0.0799], ["Si", "4i", 0.137, 0, 0.681], ["N", "2a", 0, 0, 0]], "relaxed_in": "r²SCAN", "starting_structure": "a guess, made by putting other elements into a known structure and scaling its cell"}, "ground_state": {"method": "r²SCAN", "program": "our DFT code", "energy_above_hull_meV_per_atom": 34, "magnetic_order": "antiferromagnetic"}, "notes_on_the_results": {"notes": ["Within 1.5 eV of the Fermi level the density of states, per eV and atom and averaged over about 0.1 eV, is highest (1.28) at −1.20 eV. It stays above half of that from −2.03 to −0.73 eV, which reaches beyond those 1.5 eV. Within 1.5 eV of the Fermi level it is lowest (0.20) at the Fermi level.", "The remaining notes are on the crystal's structure and ground state.", "The crystal's relaxation moved far from the starting structure."]}, "run_times": {"this_property": ["Our DFT code, r²SCAN single point with density of states (7 atoms, 10×10×10 k-mesh, 19×19×19 k-mesh for the density of states, spin-polarised): 4.0 min on 16 vCPUs (AMD EPYC)."]}}